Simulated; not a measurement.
{"material": "amorphous Si₆₈Al₂₆Sc₆ oxynitride with 35% N", "family": "silicate, aluminate and oxynitride glasses", "design": {"Al": 26, "Mg": 0, "Sr": 0, "La": 0, "Y": 0, "Sc": 6, "Ta": 0, "Ti": 0, "nitrogen": 35}, "nominal_atomic_percent": {"Si": 26.5, "Al": 10.13, "Sc": 2.34, "O": 39.67, "N": 21.36}, "method": "One small cell of this glass, which a learned potential quenched from the melt. r²SCAN in the DFT code relaxed the atoms without spin, in a cell whose volume the potential had set, and HSE06 was run on the result. A gap lies between a cell's highest filled and lowest empty levels at Γ, so tail and defect states count. The formation energy is from the elements' crystals and O₂ and N₂ molecules, with no correction. The quench is many orders of magnitude faster than any real melt's, and the glass has no hydrogen or pores, so a deposited film may be denser or lighter. This composition may crystallise, unmix or lose nitrogen when it is really melted.", "check_against_measurements": "None of these values has been checked against measurements.", "atoms_in_the_cell": {"Al": 8, "N": 17, "O": 32, "Sc": 1, "Si": 22}, "shows_crystalline_order": false, "formation_energy_ev_per_atom": -2.256, "r2scan_gap_ev": 3.604, "hse06_gap_ev": 4.518, "relaxation": {"converged": true, "steps": 6, "energy_change_ev": -0.124, "largest_force_left_ev_per_angstrom": 0.057}, "structure_from_the_learned_potential": {"cubic_cell_side_angstrom": 9.99, "positions_angstrom": {"Al": [[8.993, 6.876, 9.001], [0.23, 1.147, 1.751], [4.747, 5.34, 2.018], [3.211, 8.349, 7.085], [9.869, 4.116, 9.24], [9.055, 5.215, 6.281], [0.871, 2.178, 6.594], [1.39, 7.43, 5.077]], "N": [[8.582, 8.08, 7.572], [6.032, 6.916, 7.759], [7.286, 5.022, 5.79], [5.161, 2.039, 6.596], [0.46, 0.479, 7.786], [5.792, 0.208, 4.313], [5.606, 1.396, 9.297], [5.633, 4.037, 0.855], [4.556, 4.949, 6.565], [0.49, 4.683, 2.781], [6.717, 8.817, 9.697], [2.354, 5.809, 4.743], [5.187, 5.57, 3.822], [3.95, 7.866, 5.304], [0.468, 1.302, 4.988], [0.468, 7.954, 9.267], [7.692, 6.312, 0.329]], "O": [[1.379, 8.244, 6.676], [1.037, 4.95, 0.146], [9.931, 9.474, 1.458], [9.32, 5.367, 8.059], [8.532, 3.9, 0.666], [7.758, 1.865, 5.333], [5.162, 6.748, 0.914], [3.821, 9.851, 7.701], [4.025, 3.476, 8.751], [7.724, 4.541, 3.139], [3.952, 9.429, 2.702], [3.174, 7.136, 8.31], [6.79, 8.236, 2.375], [3.071, 5.129, 1.708], [0.208, 3.945, 5.573], [6.765, 0.741, 1.687], [0.478, 2.027, 0.285], [6.387, 9.73, 7.263], [3.098, 0.392, 4.92], [1.222, 8.775, 4.008], [8.377, 0.018, 3.632], [8.232, 1.105, 9.45], [1.818, 1.014, 2.679], [1.309, 7.124, 1.665], [9.821, 2.843, 8.023], [2.485, 2.882, 6.687], [9.925, 6.303, 5.096], [2.397, 9.435, 0.643], [3.778, 1.817, 1.132], [5.88, 3.064, 4.227], [6.733, 4.474, 8.466], [9.153, 2.286, 2.808]], "Sc": [[4.387, 5.959, 8.958]], "Si": [[6.623, 7.556, 0.872], [1.61, 0.31, 4.267], [5.163, 0.728, 7.744], [8.978, 3.93, 2.356], [7.051, 4.715, 0.1], [6.886, 9.745, 3.004], [4.034, 6.049, 5.055], [4.763, 2.689, 0.074], [6.094, 1.75, 5.156], [0.898, 4.995, 4.472], [1.023, 8.469, 0.763], [6.848, 0.496, 0.067], [4.262, 9.338, 4.356], [6.943, 8.351, 7.966], [6.52, 4.583, 4.293], [8.921, 1.369, 4.341], [3.988, 3.304, 7.032], [9.724, 1.419, 8.93], [1.528, 5.502, 1.564], [3.117, 0.432, 1.708], [6.245, 5.382, 7.084], [0.187, 8.794, 7.792]]}}, "structure_relaxed_by_dft": {"cubic_cell_side_angstrom": 9.99, "positions_angstrom": {"Al": [[9.001, 6.881, 9.015], [0.263, 1.17, 1.729], [4.734, 5.336, 2.015], [3.213, 8.373, 7.09], [9.878, 4.113, 9.24], [9.048, 5.25, 6.278], [0.881, 2.17, 6.601], [1.405, 7.445, 5.075]], "N": [[8.591, 8.056, 7.562], [6.022, 6.915, 7.764], [7.282, 5.017, 5.801], [5.156, 2.028, 6.6], [0.462, 0.487, 7.764], [5.794, 0.204, 4.321], [5.635, 1.383, 9.295], [5.62, 4.031, 0.859], [4.56, 4.956, 6.586], [0.473, 4.707, 2.776], [6.74, 8.791, 9.691], [2.352, 5.809, 4.726], [5.176, 5.562, 3.823], [3.921, 7.869, 5.308], [0.46, 1.272, 4.992], [0.465, 7.976, 9.274], [7.678, 6.309, 0.327]], "O": [[1.382, 8.262, 6.671], [1.014, 5.0, 0.136], [9.949, 9.508, 1.43], [9.318, 5.366, 8.063], [8.523, 3.903, 0.667], [7.759, 1.86, 5.332], [5.146, 6.74, 0.908], [3.831, 9.863, 7.714], [4.024, 3.432, 8.755], [7.72, 4.511, 3.165], [3.951, 9.424, 2.711], [3.148, 7.144, 8.302], [6.762, 8.216, 2.39], [3.054, 5.132, 1.705], [0.191, 3.959, 5.559], [6.769, 0.716, 1.689], [0.491, 2.067, 0.26], [6.409, 9.726, 7.259], [3.103, 0.405, 4.933], [1.25, 8.781, 3.993], [8.37, 9.98, 3.637], [8.265, 1.057, 9.48], [1.842, 1.024, 2.68], [1.319, 7.146, 1.678], [9.8, 2.843, 8.02], [2.491, 2.894, 6.684], [9.929, 6.321, 5.085], [2.411, 9.451, 0.645], [3.8, 1.806, 1.123], [5.848, 3.062, 4.252], [6.7, 4.465, 8.474], [9.162, 2.272, 2.796]], "Sc": [[4.364, 5.995, 8.937]], "Si": [[6.599, 7.545, 0.869], [1.627, 0.313, 4.256], [5.191, 0.717, 7.744], [8.972, 3.928, 2.355], [7.024, 4.722, 0.097], [6.879, 9.724, 3.004], [4.028, 6.053, 5.048], [4.789, 2.674, 0.066], [6.088, 1.742, 5.169], [0.879, 5.017, 4.472], [1.044, 8.484, 0.759], [6.865, 0.465, 0.07], [4.255, 9.339, 4.366], [6.953, 8.331, 7.951], [6.507, 4.575, 4.315], [8.913, 1.334, 4.347], [4.004, 3.307, 7.044], [9.728, 1.419, 8.919], [1.511, 5.531, 1.565], [3.14, 0.428, 1.704], [6.247, 5.385, 7.096], [0.184, 8.794, 7.788]]}}, "run_times": ["a learned potential's quench at 7 K/ps in LAMMPS, 4 melts to a run, 4 runs (398 to 403 atoms): 3,384 to 3,485 s each on 4 vCPUs (AMD EPYC).", "a learned potential's quench of 6 small cells in LAMMPS (82 atoms): 400 s on 4 vCPUs (AMD EPYC).", "r²SCAN relaxation, 6 runs (77 to 82 atoms): 23 to 43 s each on 16 vCPUs (Intel Xeon).", "r²SCAN single point, 6 runs (77 to 82 atoms): 6 to 11 s each on 16 vCPUs (Intel Xeon).", "HSE06 single point, 6 runs (77 to 82 atoms): 17 to 23 s each on 16 vCPUs (Intel Xeon)."]}